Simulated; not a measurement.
{"formula": "CdSb2F12", "space_group": "P-1", "property": "effective masses", "method": {"name": "r²SCAN+rVV10 without spin–orbit coupling or phonons, as the bare bands' conductivity masses, averaged over each edge's carriers at 300 K", "program": "The DFT code and BoltzTraP2 26.3.1", "known_error": "We have no test on bands as narrow as its holes', whose masses depend strongly on the functional, and whose real carriers often hop as small polarons, while in our tests the electrons' masses of 12 semiconductors were 8% off HSE06's."}, "notes": ["A carrier's mass is the harmonic mean over directions.", "The distance to the next band is the least at one k-point, among the states within 0.1 eV of the edge.", "Coordinates of k are in the reciprocal axes of the conventional cell.", "The remaining notes are on the crystal's structure and ground state.", "The gap of a halide in r²SCAN+rVV10 is typically 25 to 35% too narrow, by our tests."], "caution": "Some of these results are doubtful; see the notes after them.", "values": {"electron_mass_mₑ": 0.67, "electron_masses_by_direction_mₑ": {"at 15° from the normal to the ac plane": 0.6, "at 7° from a": 0.65, "at 4° from the normal to the ab plane": 0.76}, "electron_mass_within_layers_mₑ": 0.63, "electron_density_of_states_mass_mₑ": 0.66, "effective_density_of_conduction_states_at_300_K_per_cm3": 1.3e+19, "conduction_bottom_at": "Γ", "distance_to_the_next_conduction_band_eV": 1.52, "hole_mass_mₑ": 15, "hole_masses_by_direction_mₑ": {"at 11° from [101]": 12, "at 17° from the normal to the bc plane": 14, "at 30° from [1−1−1]": 26}, "hole_mass_within_layers_mₑ": 16, "hole_density_of_states_mass_mₑ": 26, "effective_density_of_valence_states_at_300_K_per_cm3": 3.2e+21, "valence_top_at": "zone-boundary point k = (0.5, −0.5, 0.5)", "distance_to_the_next_valence_band_eV": 0.0}, "structure": {"cell": {"a": 5.02, "b": 5.552, "c": 8.598, "alpha": 105.06, "beta": 90.46, "gamma": 115.78}, "sites": [["Cd", "1a", 0, 0, 0], ["Sb", "2i", 0.2361, 0.4804, 0.7272], ["F", "2i", 0.1725, 0.7433, 0.2831], ["F", "2i", 0.1953, 0.7279, 0.6299], ["F", "2i", 0.2208, 0.7225, 0.9341], ["F", "2i", 0.2983, 0.2719, 0.861], ["F", "2i", 0.2939, 0.2563, 0.5434], ["F", "2i", 0.3383, 0.285, 0.2174]], "relaxed_in": "r²SCAN+rVV10", "starting_structure": "a guess, made by putting other elements into another crystal's structure, and relaxing or resizing it with learned potentials"}, "ground_state": {"method": "r²SCAN+rVV10", "program": "dft", "energy_above_hull_meV_per_atom": 0, "magnetic_order": "none"}, "notes_on_the_results": {"notes": ["HSE06 puts the valence top at zone-boundary point k = (0, 0, 0.5), so the holes' masses may differ from these."]}, "run_times": {"this_property": ["r²SCAN+rVV10 single point with band energies, 5 runs (15 atoms, 48 k-points): from 7 s (bands at 162 k-points) to 10 s (bands at 195 k-points) on 16 vCPUs, summing to 42 s.", "BoltzTraP2, band interpolation and Boltzmann transport (15 atoms, 11 bands, 625 irreducible k-points): 16 s on 4 vCPUs (AMD EPYC).", "Together these used 12 vCPU-minutes."]}}